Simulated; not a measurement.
{"material": "I-43d Th₃Sb₄(110) on F-43m CuBr(110)", "family": "junctions of semiconductors and insulators", "design": {"substrate": "CuBr", "film": "Th3Sb4", "fit": 1}, "method": "One abrupt interface between two stoichiometric slabs in vacuum, at 0 K, with the film strained to the substrate. Indices are on the axes of each space group's standard setting. Each crystal was relaxed beforehand in r²SCAN+rVV10 in VASP. The learned potential PET-MAD ranked its faces and endings, and with D3 chose the arrangement, and but for magnetic metals and some other magnets set the film's thinning and inner displacements and each slab's far face, which DFT holds as they are. r²SCAN+rVV10 in our DFT code (PAW, 480 eV, dipole correction) relaxed up to 6 Å on each side of the interface, and the same atoms of each slab alone, for up to three pairs of endings. The values are those of the pair with the highest work of separation less the cost of its two cuts, which is the potential's less what the bare slabs gain in DFT. Band edges are those of the unstrained bulk crystals in HSE06, plus any spin–orbit shift from r²SCAN in VASP, lined up by the atoms' potentials in each slab's middle, and followed to the interface along any field there.", "check_against_measurements": {"summary": "The valence offsets were compared with published measurements on 103 pairs, whatever face was measured, and the conduction offsets on 40, many of them derived from measured gaps. They were 0.91 and 0.93 eV off (root mean square). Half of the valence offsets were within 0.38 eV, but 19 missed by over 1 eV, and the worst by 3.9 eV. Sorted afterwards, those with a face that is said to be made neutral by a partly filled plane, or with a warning of a field, did no better than predicting no change, and those with a gap of over 6 eV were about 1.2 eV off. The work and the dipole are unchecked. About a fifth of the library was added after this comparison: most of its magnets, ordered alloys and semimetals, every crystal of over 24 atoms, and those with Pr, Nd or a noble gas.", "properties": {"valence offset": {"bar": "missed, with a mean error in a change of 0.92 eV, against a bar of 0.35 and 1.76 for predicting no change", "least_change_taken_as_resolved": "0.95 eV"}, "conduction offset": {"bar": "missed, with a mean error in a change of 0.70 eV, against a bar of 0.35 and 1.42 for predicting no change", "least_change_taken_as_resolved": "0.95 eV"}}}, "known_limit": "Our DFT code often warns that a k-mesh, which is shifted off Γ, lacks the crystal's symmetry. For 107 bulk crystals with that warning, the HSE06 gaps were within 0.1 eV of VASP's. Its effect on the slabs is untested.", "warnings": ["Nothing tests how far the two crystals would react in time, or whether this interface could be grown. Other faces, endings or oxygen contents can give very different values."], "caution": "Some of these results are doubtful; see the notes after them.", "substrate": {"formula": "CuBr", "space_group": "F-43m", "lattice_lengths_A": [5.624, 5.624, 5.624], "face": "(110)", "cells_in_the_ending": 1, "outer_planes_before_relaxing": "CuBr, CuBr at 2.0 Å", "on_the_relaxed_bare_face": "each element's outermost atom lies at a depth of 0.0 Å for Br and 1.3 Å for Cu", "hse06_gap_eV": 2.19, "r2scan_rvv10_gap_without_spin_orbit_coupling_eV": 0.88, "spin_orbit_coupling_included": true, "bare_ionisation_energy_eV": 5.91, "bare_electron_affinity_eV": 3.72}, "film": {"formula": "Th3Sb4", "space_group": "I-43d", "lattice_lengths_A": [9.432, 9.432, 9.432], "face": "(110)", "cells_in_the_ending": 1, "outer_planes_before_relaxing": "Sb, ThSb at 0.9 Å, Th at 1.7 Å, ThSb at 2.4 Å (the cut goes through a plane of Sb₂, and leaves it partly filled, with Sb)", "on_the_relaxed_bare_face": "each element's outermost atom lies at a depth of 0.0 Å for Sb and 1.0 Å for Th", "note": "The lattice lengths are the unstrained crystal's, and the bare levels the strained film's.", "hse06_gap_eV": 0.14, "r2scan_rvv10_gap_without_spin_orbit_coupling_eV": 0.24, "spin_orbit_coupling_included": true, "bare_ionisation_energy_eV": 4.6, "bare_electron_affinity_eV": 4.47}, "fit": "2 cells of Th₃Sb₄(110) on 6 of CuBr(110), with [001] along [1-1-1], in 134.2 Å² and 242 atoms; the film is strained by +3.3% and +3.3% in the plane and −2.2% along its normal", "values": {"valence_offset_eV": 0.55, "conduction_offset_eV": -1.5, "work_of_separation_J_per_m2": 1.26, "shortest_distance_across_A": 2.53, "interface_dipole_eV": -0.76, "alignment": "straddling (type I), with the lower conduction edge in Th₃Sb₄ and the higher valence edge in Th₃Sb₄"}, "standard_errors": {"valence_offset_eV": 0.2, "conduction_offset_eV": 0.2, "interface_dipole_eV": 0.2}, "definitions": {"valence_offset_eV": "The film's valence edge less the substrate's.", "conduction_offset_eV": "The film's conduction edge less the substrate's.", "work_of_separation_J_per_m2": "The energy to part the interface into two relaxed slabs, with the film still strained.", "shortest_distance_across_A": "The shortest distance between an atom of the substrate and one of the film.", "interface_dipole_eV": "How far joining raises the film's levels against the substrate's, from where a common vacuum level puts them.", "standard_errors": "Rough allowances for tied endings, a field in a slab, charge in r²SCAN's bands or a semimetal's gap on the k-mesh. They aren't statistical, and leave out the method's own error."}, "search": ["the learned potential PET-MAD, with D3's dispersion, relaxed 32 placings, and has a work of separation of 1.33 J/m² for this one", "CuBr ends, before relaxing and in one cell of its face, in CuBr, CuBr at 2.0 Å", "Th₃Sb₄ ends, before relaxing and in one cell of its face, in Sb, ThSb at 0.9 Å, Th at 1.7 Å, ThSb at 2.4 Å (the cut goes through a plane of Sb₂, and leaves it partly filled, with Sb)"], "other_endings": [], "bonding": "shortest distance across 2.53 Å (Sb–Cu, the film's atom first); contacts within 1.17 times their covalent radii and 0.7 Å of both atoms' shortest: Sb–Cu 7.5 per nm² at 2.53–3.04 Å, Th–Cu 3.7 per nm² at 2.81–3.30 Å, Th–Br 7.5 per nm² at 2.82–3.38 Å", "structure": {"cell_A": [[7.953, 5.624, 0.0], [-7.953, 11.247, 0.0], [0.0, 0.0, 60.48]], "symbols": "Cu Br Cu Br Cu Br Cu Br Cu Br Cu Br Cu Br Cu Br Cu Br Cu Br Cu Br Cu Br Cu Br Cu Br Cu Br Cu Br Cu Br Cu Br Cu Br Cu Br Cu Br Cu Br Cu Br Cu Br Cu Br Cu Br Cu Br Cu Br Cu Br Cu Br Cu Br Cu Br Cu Br Cu Br Cu Br Cu Br Cu Br Cu Br Cu Br Cu Br Cu Br Cu Br Cu Br Cu Br Cu Br Cu Br Cu Br Cu Br Cu Br Cu Br Cu Br Cu Br Cu Br Cu Br Cu Br Cu Br Cu Br Cu Br Cu Br Cu Br Cu Br Cu Br Cu Br Cu Br Cu Br Cu Br Cu Br Cu Br Cu Br Cu Br Cu Br Cu Br Sb Th Sb Th Sb Th Sb Sb Th Sb Th Sb Th Sb Sb Th Sb Th Sb Th Sb Sb Th Sb Th Sb Th Sb Sb Th Sb Th Sb Th Sb Sb Th Sb Th Sb Th Sb Sb Th Sb Th Sb Th Sb Sb Th Sb Th Sb Th Sb Sb Th Sb Th Sb Th Sb Sb Th Sb Th Sb Th Sb Sb Th Sb Th Sb Th Sb Sb Th Sb Th Sb Th Sb Sb Th Sb Th Sb Th Sb Sb Th Sb Th Sb Th Sb", "substrate_atoms": 144, "positions_from_the_learned_potential_A": [[-1.96, 8.93, 8.7], [-3.95, 9.47, 7.43], [3.99, 10.64, 9.47], [-1.97, 6.63, 9.58], [-1.98, 8.31, 11.26], [-3.97, 9.66, 11.68], [-3.98, 5.62, 13.51], [-1.99, 7.03, 13.51], [-1.99, 8.44, 15.5], [-3.98, 9.84, 15.5], [-3.98, 5.62, 17.49], [-1.99, 7.03, 17.49], [-1.99, 8.44, 19.47], [-3.98, 9.84, 19.47], [-3.98, 5.62, 21.46], [-1.99, 7.03, 21.46], [-1.99, 8.44, 23.45], [-3.98, 9.84, 23.45], [3.68, 10.95, 25.55], [-2.23, 6.85, 25.33], [-2.15, 9.23, 25.92], [-3.97, 9.98, 27.31], [1.46, 11.82, 30.64], [-4.06, 6.93, 29.91], [-1.96, 14.55, 8.7], [4.0, 3.85, 7.43], [-3.96, 10.64, 9.47], [-1.97, 12.25, 9.58], [-1.98, 13.93, 11.26], [3.98, 4.04, 11.68], [-3.98, 11.25, 13.51], [-1.99, 12.65, 13.51], [-1.99, 14.06, 15.5], [3.98, 4.22, 15.5], [-3.98, 11.25, 17.49], [-1.99, 12.65, 17.49], [-1.99, 14.06, 19.47], [3.98, 4.22, 19.47], [-3.98, 11.25, 21.46], [-1.99, 12.65, 21.46], [-1.99, 14.06, 23.45], [3.98, 4.22, 23.45], [-3.41, 12.36, 27.51], [-1.87, 12.58, 25.45], [-1.96, 14.27, 27.29], [3.96, 4.3, 26.96], [-4.64, 12.4, 29.56], [-2.4, 10.91, 30.98], [2.01, 3.3, 8.7], [0.02, 3.85, 7.43], [0.02, 16.27, 9.47], [-5.95, 12.25, 9.58], [1.99, 2.69, 11.26], [0.01, 4.04, 11.68], [0.0, 0.0, 13.51], [1.99, 1.41, 13.51], [1.99, 2.81, 15.5], [0.0, 4.22, 15.5], [0.0, 0.0, 17.49], [1.99, 1.41, 17.49], [1.99, 2.81, 19.47], [0.0, 4.22, 19.47], [0.0, 0.0, 21.46], [1.99, 1.41, 21.46], [1.99, 2.81, 23.45], [0.0, 4.22, 23.45], [-7.29, 11.01, 25.39], [2.08, 1.61, 25.6], [2.16, 2.78, 27.92], [-0.08, 4.07, 27.53], [-1.76, 15.18, 30.63], [-6.26, 10.76, 30.05], [2.01, 8.93, 8.7], [0.02, 9.47, 7.43], [0.02, 5.02, 9.47], [2.0, 6.63, 9.58], [1.99, 8.31, 11.26], [0.01, 9.66, 11.68], [0.0, 5.62, 13.51], [1.99, 7.03, 13.51], [1.99, 8.44, 15.5], [0.0, 9.84, 15.5], [0.0, 5.62, 17.49], [1.99, 7.03, 17.49], [1.99, 8.44, 19.47], [0.0, 9.84, 19.47], [0.0, 5.62, 21.46], [1.99, 7.03, 21.46], [1.99, 8.44, 23.45], [0.0, 9.84, 23.45], [-0.36, 5.37, 25.56], [1.79, 6.89, 25.27], [1.98, 9.05, 26.43], [-0.21, 9.12, 27.39], [0.98, 5.26, 29.37], [2.64, 6.82, 28.71], [-5.94, 8.93, 8.7], [0.02, 15.09, 7.43], [0.02, 10.64, 9.47], [2.0, 12.25, 9.58], [1.99, 13.93, 11.26], [0.01, 15.29, 11.68], [0.0, 11.25, 13.51], [1.99, 12.65, 13.51], [-5.96, 8.44, 15.5], [0.0, 15.46, 15.5], [0.0, 11.25, 17.49], [1.99, 12.65, 17.49], [-5.96, 8.44, 19.47], [0.0, 15.46, 19.47], [0.0, 11.25, 21.46], [1.99, 12.65, 21.46], [-5.96, 8.44, 23.45], [0.0, 15.46, 23.45], [0.04, 10.93, 25.82], [1.91, 12.64, 25.41], [-6.17, 9.0, 26.8], [-0.19, 15.79, 27.44], [-1.8, 13.03, 29.46], [0.33, 12.29, 28.53], [-1.96, 3.3, 8.7], [4.0, 9.47, 7.43], [3.99, 5.02, 9.47], [5.98, 6.63, 9.58], [5.97, 8.31, 11.26], [3.98, 9.66, 11.68], [3.98, 5.62, 13.51], [5.96, 7.03, 13.51], [-1.99, 2.81, 15.5], [3.98, 9.84, 15.5], [3.98, 5.62, 17.49], [5.96, 7.03, 17.49], [-1.99, 2.81, 19.47], [3.98, 9.84, 19.47], [3.98, 5.62, 21.46], [5.96, 7.03, 21.46], [-1.99, 2.81, 23.45], [3.98, 9.84, 23.45], [3.99, 6.05, 25.1], [6.09, 7.06, 25.44], [-2.22, 3.66, 26.21], [3.88, 9.85, 27.62], [4.31, 3.28, 29.23], [5.49, 8.28, 30.84], [-1.37, 6.34, 53.05], [3.71, 4.82, 52.33], [1.68, 10.87, 52.57], [-7.02, 10.78, 51.59], [4.18, 7.93, 51.49], [-0.89, 3.72, 51.01], [-2.21, 6.61, 50.22], [1.73, 13.69, 50.06], [2.99, 10.51, 49.46], [-0.12, 1.12, 49.16], [4.51, 6.45, 48.64], [-2.1, 3.91, 48.01], [0.02, 14.9, 47.76], [2.56, 12.61, 46.95], [2.56, 8.4, 46.96], [0.02, 2.24, 46.16], [5.86, 5.32, 45.91], [-3.45, 5.03, 45.32], [-0.09, 5.29, 44.75], [3.03, 6.42, 44.5], [1.76, 9.57, 43.7], [5.74, 8.16, 43.7], [7.01, 5.02, 42.9], [-4.06, 6.7, 42.65], [0.52, 3.62, 42.07], [1.88, 6.72, 41.49], [3.99, 9.27, 41.24], [6.53, 6.99, 40.43], [-1.42, 5.59, 40.44], [4.0, 5.05, 39.64], [1.88, 10.94, 39.39], [-7.42, 10.65, 38.8], [3.89, 8.1, 38.23], [-0.94, 3.61, 37.98], [-2.22, 6.76, 37.18], [1.76, 13.79, 37.18], [3.04, 10.64, 36.38], [-0.06, 1.13, 36.13], [4.55, 6.45, 35.54], [-2.06, 3.93, 34.88], [0.04, 14.95, 34.74], [2.53, 12.59, 34.0], [2.5, 8.5, 33.81], [0.05, 2.35, 33.08], [5.96, 5.38, 32.85], [-3.46, 5.1, 32.25], [-0.18, 5.55, 31.63], [3.09, 6.3, 31.46], [1.81, 9.3, 31.07], [-1.37, 14.78, 53.05], [-4.24, 7.63, 52.33], [1.68, 2.43, 52.57], [0.94, 7.97, 51.59], [-3.77, 10.74, 51.49], [-0.89, 12.16, 51.01], [-2.21, 15.05, 50.22], [1.73, 5.26, 50.06], [-4.96, 13.33, 49.46], [-0.12, 9.55, 49.16], [-3.45, 9.26, 48.64], [-2.1, 12.34, 48.01], [0.02, 6.46, 47.76], [2.56, 4.18, 46.95], [-5.4, 11.21, 46.96], [0.02, 10.68, 46.16], [-2.1, 8.13, 45.91], [-3.45, 13.46, 45.32], [-0.09, 13.73, 44.75], [-4.92, 9.23, 44.5], [-6.19, 12.38, 43.7], [-2.22, 10.97, 43.7], [-0.94, 7.83, 42.9], [3.89, 3.89, 42.65], [0.52, 12.06, 42.07], [-6.07, 9.53, 41.49], [-3.96, 12.08, 41.24], [-1.42, 9.8, 40.43], [-1.42, 14.02, 40.44], [-3.95, 7.86, 39.64], [1.88, 2.5, 39.39], [0.53, 7.84, 38.8], [-4.07, 10.92, 38.23], [-0.94, 12.04, 37.98], [-2.22, 15.19, 37.18], [1.76, 5.35, 37.18], [3.04, 2.21, 36.38], [-0.06, 9.53, 36.2], [-3.45, 9.26, 35.56], [-2.12, 12.42, 34.97], [0.06, 6.46, 34.76], [2.55, 4.28, 34.02], [-5.43, 11.35, 33.87], [-0.08, 10.69, 33.21], [-1.98, 8.0, 32.95], [-3.37, 13.59, 32.28], [0.05, 13.64, 31.82], [-4.8, 9.08, 31.79], [1.98, 3.22, 30.6]], "relaxed_positions_A": [[-1.96, 8.93, 8.7], [-3.95, 9.47, 7.43], [3.99, 10.64, 9.47], [-1.97, 6.63, 9.58], [-1.98, 8.31, 11.26], [-3.97, 9.66, 11.68], [-3.98, 5.62, 13.51], [-1.99, 7.03, 13.51], [-1.99, 8.44, 15.5], [-3.98, 9.84, 15.5], [-3.98, 5.62, 17.49], [-1.99, 7.03, 17.49], [-1.99, 8.44, 19.47], [-3.98, 9.84, 19.47], [-3.98, 5.62, 21.46], [-1.99, 7.03, 21.46], [-1.99, 8.44, 23.45], [-3.98, 9.84, 23.45], [3.72, 10.95, 25.57], [-2.23, 6.87, 25.34], [-2.14, 9.25, 25.98], [-4.0, 9.97, 27.4], [1.59, 11.73, 30.85], [-3.97, 6.83, 29.95], [-1.96, 14.55, 8.7], [4.0, 3.85, 7.43], [-3.96, 10.64, 9.47], [-1.97, 12.25, 9.58], [-1.98, 13.93, 11.26], [3.98, 4.04, 11.68], [-3.98, 11.25, 13.51], [-1.99, 12.65, 13.51], [-1.99, 14.06, 15.5], [3.98, 4.22, 15.5], [-3.98, 11.25, 17.49], [-1.99, 12.65, 17.49], [-1.99, 14.06, 19.47], [3.98, 4.22, 19.47], [-3.98, 11.25, 21.46], [-1.99, 12.65, 21.46], [-1.99, 14.06, 23.45], [3.98, 4.22, 23.45], [-3.31, 12.32, 27.56], [-1.86, 12.59, 25.49], [-1.92, 14.25, 27.5], [4.03, 4.27, 27.0], [-4.84, 12.0, 29.35], [-2.48, 10.83, 30.98], [2.01, 3.3, 8.7], [0.02, 3.85, 7.43], [0.02, 16.27, 9.47], [-5.95, 12.25, 9.58], [1.99, 2.69, 11.26], [0.01, 4.04, 11.68], [0.0, 0.0, 13.51], [1.99, 1.41, 13.51], [1.99, 2.81, 15.5], [0.0, 4.22, 15.5], [0.0, 0.0, 17.49], [1.99, 1.41, 17.49], [1.99, 2.81, 19.47], [0.0, 4.22, 19.47], [0.0, 0.0, 21.46], [1.99, 1.41, 21.46], [1.99, 2.81, 23.45], [0.0, 4.22, 23.45], [-7.55, 11.27, 25.32], [2.15, 1.54, 25.53], [2.37, 2.57, 27.81], [-0.02, 4.07, 27.51], [-2.03, 15.37, 30.71], [-6.51, 10.58, 30.21], [2.01, 8.93, 8.7], [0.02, 9.47, 7.43], [0.02, 5.02, 9.47], [2.0, 6.63, 9.58], [1.99, 8.31, 11.26], [0.01, 9.66, 11.68], [0.0, 5.62, 13.51], [1.99, 7.03, 13.51], [1.99, 8.44, 15.5], [0.0, 9.84, 15.5], [0.0, 5.62, 17.49], [1.99, 7.03, 17.49], [1.99, 8.44, 19.47], [0.0, 9.84, 19.47], [0.0, 5.62, 21.46], [1.99, 7.03, 21.46], [1.99, 8.44, 23.45], [0.0, 9.84, 23.45], [-0.33, 5.41, 25.57], [1.81, 6.88, 25.29], [1.92, 9.13, 26.3], [-0.2, 9.1, 27.44], [1.02, 5.04, 29.52], [2.65, 6.67, 28.79], [-5.94, 8.93, 8.7], [0.02, 15.09, 7.43], [0.02, 10.64, 9.47], [2.0, 12.25, 9.58], [1.99, 13.93, 11.26], [0.01, 15.29, 11.68], [0.0, 11.25, 13.51], [1.99, 12.65, 13.51], [-5.96, 8.44, 15.5], [0.0, 15.46, 15.5], [0.0, 11.25, 17.49], [1.99, 12.65, 17.49], [-5.96, 8.44, 19.47], [0.0, 15.46, 19.47], [0.0, 11.25, 21.46], [1.99, 12.65, 21.46], [-5.96, 8.44, 23.45], [0.0, 15.46, 23.45], [-0.08, 10.89, 25.83], [1.88, 12.57, 25.38], [-6.05, 9.15, 26.36], [-0.06, 15.71, 27.32], [-1.31, 13.36, 29.67], [0.52, 12.22, 28.67], [-1.96, 3.3, 8.7], [4.0, 9.47, 7.43], [3.99, 5.02, 9.47], [5.98, 6.63, 9.58], [5.97, 8.31, 11.26], [3.98, 9.66, 11.68], [3.98, 5.62, 13.51], [5.96, 7.03, 13.51], [-1.99, 2.81, 15.5], [3.98, 9.84, 15.5], [3.98, 5.62, 17.49], [5.96, 7.03, 17.49], [-1.99, 2.81, 19.47], [3.98, 9.84, 19.47], [3.98, 5.62, 21.46], [5.96, 7.03, 21.46], [-1.99, 2.81, 23.45], [3.98, 9.84, 23.45], [4.0, 5.94, 25.18], [6.08, 7.06, 25.42], [-2.16, 3.66, 26.32], [3.84, 9.77, 27.61], [4.36, 2.89, 29.33], [5.66, 8.17, 30.92], [-1.33, 6.26, 53.14], [3.75, 4.74, 52.43], [1.72, 10.79, 52.66], [-6.97, 10.7, 51.68], [4.23, 7.85, 51.59], [-0.85, 3.64, 51.11], [-2.16, 6.53, 50.32], [1.77, 13.61, 50.15], [3.04, 10.44, 49.56], [-0.07, 1.04, 49.26], [4.55, 6.37, 48.73], [-2.05, 3.83, 48.1], [0.06, 14.82, 47.85], [2.6, 12.54, 47.04], [2.6, 8.32, 47.06], [0.07, 2.16, 46.25], [5.9, 5.24, 46.0], [-3.4, 4.95, 45.42], [-0.05, 5.21, 44.84], [3.08, 6.34, 44.59], [1.81, 9.49, 43.79], [5.78, 8.08, 43.79], [7.06, 4.94, 42.99], [-4.02, 6.62, 42.74], [0.57, 3.54, 42.16], [1.92, 6.64, 41.58], [4.04, 9.19, 41.33], [6.58, 6.91, 40.52], [-1.38, 5.51, 40.54], [4.04, 4.97, 39.73], [1.93, 10.86, 39.48], [-7.38, 10.57, 38.9], [3.93, 8.03, 38.32], [-0.9, 3.53, 38.07], [-2.17, 6.68, 37.27], [1.8, 13.71, 37.27], [3.08, 10.56, 36.47], [-0.04, 1.03, 36.2], [4.56, 6.35, 35.62], [-2.0, 3.8, 35.0], [0.05, 14.83, 34.84], [2.61, 12.52, 34.09], [2.53, 8.44, 33.9], [0.13, 2.24, 33.09], [6.01, 5.3, 32.96], [-3.26, 5.04, 32.31], [-0.08, 5.41, 31.77], [3.11, 6.18, 31.53], [1.91, 9.2, 31.19], [-1.33, 14.7, 53.14], [-4.2, 7.56, 52.43], [1.72, 2.35, 52.66], [0.98, 7.89, 51.68], [-3.73, 10.66, 51.59], [-0.85, 12.08, 51.11], [-2.16, 14.97, 50.32], [1.77, 5.18, 50.15], [-4.92, 13.25, 49.56], [-0.07, 9.48, 49.26], [-3.4, 9.18, 48.73], [-2.05, 12.26, 48.1], [0.06, 6.38, 47.85], [2.6, 4.1, 47.04], [-5.35, 11.13, 47.06], [0.07, 10.6, 46.25], [-2.05, 8.05, 46.0], [-3.4, 13.38, 45.42], [-0.05, 13.65, 44.84], [-4.88, 9.15, 44.59], [-6.15, 12.3, 43.79], [-2.17, 10.89, 43.79], [-0.89, 7.75, 42.99], [3.93, 3.81, 42.74], [0.57, 11.98, 42.16], [-6.03, 9.45, 41.58], [-3.91, 12.0, 41.33], [-1.37, 9.72, 40.52], [-1.38, 13.94, 40.54], [-3.91, 7.79, 39.73], [1.93, 2.43, 39.48], [0.57, 7.76, 38.9], [-4.02, 10.84, 38.32], [-0.9, 11.96, 38.07], [-2.17, 15.12, 37.27], [1.8, 5.27, 37.27], [3.08, 2.13, 36.47], [-0.05, 9.43, 36.29], [-3.46, 9.18, 35.68], [-2.12, 12.28, 35.08], [0.06, 6.36, 34.82], [2.63, 4.17, 34.05], [-5.42, 11.25, 33.93], [-0.05, 10.57, 33.32], [-2.0, 8.0, 33.08], [-3.3, 13.43, 32.3], [0.04, 13.52, 31.95], [-4.81, 8.96, 31.8], [2.04, 2.85, 30.48]], "largest_force_eV_per_A": 0.031}, "notes_on_the_results": {"warnings": ["Alone, the slab of Th₃Sb₄ has states deep in its gap, as a face that isn't fully reconstructed does. Its bare levels, the dipole and the work may therefore be far from a real surface's, and so may the line-up where the crystals hardly bond.", "In r²SCAN's narrower gaps the two crystals' bands overlap, so charge that passes between them may make the offsets too small.", "The joined cell has rearranged, moving an atom of Cu in CuBr by 2.8 Å and an atom of Sb in Th₃Sb₄ by 1.8 Å, and another search could end elsewhere.", "The crystals have begun to react or mix, and the values include that. These atoms have lost at least half of their shortest bonds to their own crystal, and are bonded to the other: 4 Br of CuBr (from Cu to Th) and 2 Cu of CuBr (from Br to Sb).", "Alone, the slab of CuBr has rearranged, moving an atom of Cu by 1.2 Å. Its bare levels are that slab's, and the work is measured against it."]}, "run_times": ["structure search with the learned potential PET-MAD and D3 (242 atoms): 1,005 s on 16 vCPUs (Intel Xeon).", "r²SCAN+rVV10 potentials and edges of a bulk crystal in our DFT code, 2 runs (2 to 14 atoms): 6 to 9 s each on 16 vCPUs (AMD EPYC).", "HSE06 band edges of a bulk crystal in our DFT code, 2 runs (2 to 14 atoms): 6 to 110 s each on 16 vCPUs (AMD EPYC, Intel Xeon).", "r²SCAN+rVV10 relaxation of a slab in our DFT code (242 atoms): 1,318 s on 60 vCPUs (AMD EPYC).", "r²SCAN+rVV10 single point of a slab in our DFT code (242 atoms): 201 s on 60 vCPUs (AMD EPYC).", "r²SCAN+rVV10 relaxation of a slab in our DFT code, 2 runs (98 to 144 atoms): 277 to 549 s each on 16 vCPUs (AMD EPYC, Intel Xeon).", "r²SCAN+rVV10 single point of a slab in our DFT code, 2 runs (98 to 144 atoms): 99 to 107 s each on 16 vCPUs (AMD EPYC, Intel Xeon).", "r²SCAN+rVV10 relaxation of a slab in our DFT code, with no result as it stopped with an error, 2 runs: 368 to 369 s each on 16 vCPUs (AMD EPYC).", "r²SCAN+rVV10 single point of a slab in our DFT code, with no result as it stopped with an error, 2 runs: 369 to 423 s each on 16 vCPUs (AMD EPYC)."]}